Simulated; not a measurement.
{"material": "Pnma Bi₂S₃(100) on P2₁/m PbTi₃O₇(100)", "family": "junctions of semiconductors and insulators", "design": {"substrate": "PbTi3O7", "film": "Bi2S3", "fit": 1}, "method": "One abrupt interface between two stoichiometric slabs in vacuum, at 0 K, with the film strained to the substrate. Indices are on the axes of each space group's standard setting. Each crystal was relaxed beforehand in r²SCAN+rVV10 in VASP. The learned potential PET-MAD ranked its faces and endings, and with D3 chose the arrangement, and but for magnetic metals and some other magnets set the film's thinning and inner displacements and each slab's far face, which DFT holds as they are. r²SCAN+rVV10 in our DFT code (PAW, 480 eV, dipole correction) relaxed up to 6 Å on each side of the interface, and the same atoms of each slab alone, for up to three pairs of endings. The values are those of the pair with the highest work of separation less the cost of its two cuts, which is the potential's less what the bare slabs gain in DFT. Band edges are those of the unstrained bulk crystals in HSE06, plus any spin–orbit shift, lined up by the atoms' potentials in each slab's middle, and followed to the interface along any field there. The spin–orbit shifts of PbTi₃O₇ and Bi₂S₃ are HSE06's own, on that build. They're how far the whole zone's edges move, against the mean potential, when the coupling is turned on.", "check_against_measurements": {"summary": "The valence offsets were compared with published measurements on 103 pairs, whatever face was measured, and the conduction offsets on 40, many of them derived from measured gaps. They were 0.91 and 0.93 eV off (root mean square). Half of the valence offsets were within 0.38 eV, but 19 missed by over 1 eV, and the worst by 3.9 eV. Sorted afterwards, those with a face that is said to be made neutral by a partly filled plane, or with a warning of a field, did no better than predicting no change, and those with a gap of over 6 eV were about 1.2 eV off. The work and the dipole are unchecked. About a fifth of the library was added after this comparison: most of its magnets, ordered alloys and semimetals, every crystal of over 24 atoms, and those with Pr, Nd or a noble gas.", "properties": {"valence offset": {"bar": "missed, with a mean error in a change of 0.92 eV, against a bar of 0.35 and 1.76 for predicting no change", "least_change_taken_as_resolved": "0.95 eV"}, "conduction offset": {"bar": "missed, with a mean error in a change of 0.70 eV, against a bar of 0.35 and 1.42 for predicting no change", "least_change_taken_as_resolved": "0.95 eV"}}}, "warnings": ["Nothing tests how far the two crystals would react in time, or whether this interface could be grown. Other faces, endings or oxygen contents can give very different values."], "caution": "Some of these results are doubtful; see the notes after them.", "substrate": {"formula": "PbTi3O7", "space_group": "P2_1/m", "lattice_lengths_A": [6.585, 3.808, 10.722], "face": "(100)", "cells_in_the_ending": 1, "outer_planes_before_relaxing": "PbO, O at 1.0 Å, TiO₂ at 1.6 Å, Ti at 2.0 Å (the cut goes through a plane of Pb₂O, and leaves it partly filled, with PbO)", "on_the_relaxed_bare_face": "each element's outermost atom lies at a depth of 0.0 Å for Pb, 0.3 Å for O and 1.8 Å for Ti", "hse06_gap_eV": 3.26, "r2scan_rvv10_gap_without_spin_orbit_coupling_eV": 2.32, "spin_orbit_coupling_included": true, "bare_ionisation_energy_eV": 5.71, "bare_electron_affinity_eV": 2.44}, "film": {"formula": "Bi2S3", "space_group": "Pnma", "lattice_lengths_A": [11.379, 3.986, 11.102], "face": "(100)", "cells_in_the_ending": 1, "outer_planes_before_relaxing": "S, Bi at 0.6 Å, S at 1.0 Å, S at 1.9 Å", "on_the_relaxed_bare_face": "each element's outermost atom lies at a depth of 0.0 Å for S and 0.9 Å for Bi", "note": "The lattice lengths are the unstrained crystal's, and the bare levels the strained film's.", "hse06_gap_eV": 1.47, "r2scan_rvv10_gap_without_spin_orbit_coupling_eV": 1.64, "spin_orbit_coupling_included": true, "bare_ionisation_energy_eV": 6.16, "bare_electron_affinity_eV": 4.69}, "fit": "1 cell of Bi₂S₃(100) on 1 of PbTi₃O₇(100), with [010] along [010], in 40.8 Å² and 106 atoms; the film is strained by −3.4% and −4.5% in the plane and +4.5% along its normal", "values": {"valence_offset_eV": 0.67, "conduction_offset_eV": -1.13, "work_of_separation_J_per_m2": 0.83, "shortest_distance_across_A": 2.22, "interface_dipole_eV": 1.12, "alignment": "straddling (type I), with the lower conduction edge in Bi₂S₃ and the higher valence edge in Bi₂S₃"}, "standard_errors": {}, "definitions": {"valence_offset_eV": "The film's valence edge less the substrate's.", "conduction_offset_eV": "The film's conduction edge less the substrate's.", "work_of_separation_J_per_m2": "The energy to part the interface into two relaxed slabs, with the film still strained.", "shortest_distance_across_A": "The shortest distance between an atom of the substrate and one of the film.", "interface_dipole_eV": "How far joining raises the film's levels against the substrate's, from where a common vacuum level puts them."}, "search": ["the learned potential PET-MAD, with D3's dispersion, relaxed 32 placings, and has a work of separation of 0.85 J/m² for this one", "PbTi₃O₇ ends, before relaxing and in one cell of its face, in PbO, O at 1.0 Å, TiO₂ at 1.6 Å, Ti at 2.0 Å (the cut goes through a plane of Pb₂O, and leaves it partly filled, with PbO)", "Bi₂S₃ ends, before relaxing and in one cell of its face, in S, Bi at 0.6 Å, S at 1.0 Å, S at 1.9 Å"], "other_endings": [], "bonding": "shortest distance across 2.22 Å (Bi–O, the film's atom first); contacts within 1.17 times their covalent radii and 0.7 Å of both atoms' shortest: Bi–O 2.4 per nm² at 2.22 Å, S–Ti 2.4 per nm² at 2.75 Å", "structure": {"cell_A": [[3.808, 0.0, 0.0], [0.0, 10.722, 0.0], [0.0, 0.0, 57.6]], "symbols": "Pb O O O Ti O Ti O O Ti O O Ti O O Ti O Ti O O O Pb Pb O O O Ti O Ti O O Ti O O Ti O O Ti O Ti O O O Pb Pb O O O Ti O Ti O O Ti O O Ti O O Ti O Ti O O O Pb S Bi S S Bi Bi S S Bi S S Bi S S Bi Bi S S Bi S S Bi S S Bi Bi S S Bi S S Bi S S Bi Bi S S Bi S", "substrate_atoms": 66, "positions_from_the_learned_potential_A": [[2.68, 4.62, 6.87], [1.06, 6.36, 7.22], [0.9, 3.63, 7.87], [2.85, 0.63, 8.44], [2.87, 9.65, 8.68], [0.97, 9.14, 8.31], [0.98, 7.16, 8.76], [2.88, 7.55, 9.13], [0.95, 5.49, 9.76], [0.92, 3.53, 9.7], [2.83, 3.2, 9.84], [0.94, 1.58, 10.19], [2.84, 1.29, 10.33], [2.86, 9.93, 10.52], [0.96, 7.81, 11.06], [2.87, 8.14, 11.38], [2.86, 6.2, 11.71], [0.96, 5.78, 11.7], [0.94, 3.97, 11.72], [2.85, 1.45, 12.19], [2.86, 8.66, 13.06], [0.95, 0.26, 13.3], [2.86, 3.49, 13.39], [0.95, 5.81, 13.63], [0.95, 2.31, 14.43], [2.86, 10.49, 14.97], [2.86, 8.67, 14.99], [0.95, 8.26, 15.01], [0.95, 6.25, 15.35], [2.86, 6.67, 15.67], [0.95, 4.53, 16.17], [0.95, 2.54, 16.27], [2.86, 2.22, 16.43], [0.95, 0.59, 16.77], [2.86, 0.27, 16.94], [2.86, 9.01, 17.04], [0.95, 6.86, 17.54], [2.86, 7.28, 17.86], [2.86, 5.27, 18.19], [0.95, 4.86, 18.21], [0.95, 3.04, 18.24], [2.86, 0.5, 18.78], [2.86, 7.72, 19.57], [0.95, 10.04, 19.82], [2.86, 2.55, 19.91], [0.95, 4.88, 20.15], [0.95, 1.37, 20.98], [2.85, 9.57, 21.47], [2.86, 7.76, 21.5], [0.95, 7.34, 21.51], [0.95, 5.39, 21.84], [2.86, 5.74, 22.13], [0.95, 3.6, 22.75], [0.96, 1.58, 22.79], [2.86, 1.31, 22.97], [0.95, 10.41, 23.35], [2.86, 10.02, 23.5], [2.86, 8.08, 23.47], [0.95, 5.95, 24.05], [2.86, 6.41, 24.42], [2.86, 4.4, 24.82], [0.96, 3.93, 24.63], [0.95, 2.15, 24.88], [2.85, 10.25, 25.28], [2.86, 7.02, 26.03], [0.95, 0.36, 26.3], [2.88, 9.82, 50.73], [0.97, 0.71, 49.82], [0.97, 6.78, 49.77], [2.88, 2.54, 48.46], [2.88, 8.1, 48.55], [0.97, 4.59, 47.7], [0.97, 10.34, 47.49], [2.87, 6.04, 46.5], [2.88, 1.36, 46.08], [0.97, 3.2, 45.41], [2.87, 8.61, 44.57], [0.96, 6.8, 43.95], [0.96, 0.63, 43.54], [2.87, 5.1, 42.53], [2.87, 10.01, 42.24], [0.96, 3.01, 41.8], [0.96, 7.91, 41.52], [2.87, 1.67, 40.5], [2.87, 6.2, 40.11], [0.96, 4.4, 39.47], [2.87, 9.76, 38.62], [0.97, 0.84, 38.0], [0.97, 7.03, 37.59], [2.87, 2.55, 36.58], [2.87, 8.38, 36.29], [0.96, 4.64, 35.86], [0.96, 10.47, 35.57], [2.87, 5.99, 34.57], [2.87, 1.45, 34.16], [0.96, 3.25, 33.53], [2.85, 8.51, 32.66], [0.95, 6.62, 31.96], [0.95, 0.69, 31.62], [2.85, 4.91, 30.69], [2.85, 9.89, 30.43], [0.95, 2.86, 29.8], [0.95, 7.91, 29.58], [2.85, 1.53, 28.48], [2.86, 6.15, 28.06], [0.95, 4.42, 27.38]], "relaxed_positions_A": [[2.68, 4.62, 6.87], [1.06, 6.36, 7.22], [0.9, 3.63, 7.87], [2.85, 0.63, 8.44], [2.87, 9.65, 8.68], [0.97, 9.14, 8.31], [0.98, 7.16, 8.76], [2.88, 7.55, 9.13], [0.95, 5.49, 9.76], [0.92, 3.53, 9.7], [2.83, 3.2, 9.84], [0.94, 1.58, 10.19], [2.84, 1.29, 10.33], [2.86, 9.93, 10.52], [0.96, 7.81, 11.06], [2.87, 8.14, 11.38], [2.86, 6.2, 11.71], [0.96, 5.78, 11.7], [0.94, 3.97, 11.72], [2.85, 1.45, 12.19], [2.86, 8.66, 13.06], [0.95, 0.26, 13.3], [2.86, 3.49, 13.39], [0.95, 5.81, 13.63], [0.95, 2.31, 14.43], [2.86, 10.49, 14.97], [2.86, 8.67, 14.99], [0.95, 8.26, 15.01], [0.95, 6.25, 15.35], [2.86, 6.67, 15.67], [0.95, 4.53, 16.17], [0.95, 2.54, 16.27], [2.86, 2.22, 16.43], [0.95, 0.59, 16.77], [2.86, 0.27, 16.94], [2.86, 9.01, 17.04], [0.95, 6.86, 17.54], [2.86, 7.28, 17.86], [2.86, 5.27, 18.19], [0.95, 4.86, 18.21], [0.95, 3.04, 18.24], [2.86, 0.5, 18.78], [2.86, 7.72, 19.57], [0.95, 10.04, 19.82], [2.86, 2.55, 19.91], [0.95, 4.88, 20.15], [0.95, 1.38, 20.97], [2.86, 9.57, 21.47], [2.86, 7.75, 21.51], [0.95, 7.32, 21.51], [0.95, 5.37, 21.85], [2.86, 5.73, 22.14], [0.95, 3.6, 22.75], [0.95, 1.57, 22.79], [2.86, 1.29, 22.95], [0.95, 10.41, 23.36], [2.86, 10.01, 23.5], [2.86, 8.08, 23.48], [0.95, 5.94, 24.05], [2.86, 6.4, 24.42], [2.86, 4.39, 24.81], [0.95, 3.92, 24.65], [0.95, 2.14, 24.86], [2.86, 10.24, 25.29], [2.86, 7.0, 26.03], [0.95, 0.35, 26.3], [2.87, 9.86, 50.74], [0.97, 0.75, 49.83], [0.97, 6.81, 49.79], [2.87, 2.58, 48.47], [2.87, 8.14, 48.57], [0.96, 4.63, 47.71], [0.97, 10.38, 47.51], [2.87, 6.08, 46.51], [2.87, 1.4, 46.09], [0.97, 3.24, 45.43], [2.86, 8.65, 44.58], [0.95, 6.84, 43.96], [0.95, 0.67, 43.55], [2.86, 5.14, 42.54], [2.86, 10.04, 42.26], [0.96, 3.05, 41.82], [0.95, 7.94, 41.54], [2.86, 1.71, 40.52], [2.86, 6.24, 40.12], [0.96, 4.44, 39.49], [2.86, 9.8, 38.64], [0.96, 0.88, 38.01], [0.96, 7.07, 37.61], [2.86, 2.59, 36.6], [2.86, 8.41, 36.3], [0.96, 4.68, 35.88], [0.96, 10.51, 35.59], [2.86, 6.03, 34.58], [2.86, 1.49, 34.17], [0.96, 3.29, 33.55], [2.86, 8.55, 32.67], [0.95, 6.65, 31.99], [0.95, 0.72, 31.63], [2.86, 4.94, 30.69], [2.86, 9.9, 30.45], [0.95, 2.86, 29.82], [0.95, 7.93, 29.6], [2.86, 1.56, 28.48], [2.86, 6.13, 28.08], [0.95, 4.41, 27.35]], "largest_force_eV_per_A": 0.019}, "notes_on_the_results": {"warnings": ["PbTi₃O₇'s bare levels, and so the dipole, are those of its partly filled plane, and may be far from a real surface's. So may the line-up, where the crystals hardly bond.", "The joined cell has rearranged, moving an atom of Pb in PbTi₃O₇ by 2.0 Å, and another search could end elsewhere.", "The comparison with measurements had no search of the whole zone, and took every spin–orbit shift from r²SCAN, so it doesn't test how the edges of PbTi₃O₇ and Bi₂S₃ are found here."]}, "run_times": ["structure search with the learned potential PET-MAD and D3 (106 atoms): 356 s on 16 vCPUs (AMD EPYC).", "r²SCAN+rVV10 potentials and edges of a bulk crystal in our DFT code, 2 runs (20 to 22 atoms): 10 to 18 s each on 16 vCPUs (AMD EPYC, Intel Xeon).", "HSE06 band edges of a bulk crystal in our DFT code, 2 runs (20 to 22 atoms): 10 s each on 60 vCPUs (AMD EPYC).", "r²SCAN+rVV10 relaxation of a slab in our DFT code, 3 runs (40 to 106 atoms): 35 to 300 s each on 16 vCPUs (Intel Xeon).", "r²SCAN+rVV10 single point of a slab in our DFT code, 3 runs (40 to 106 atoms): 21 to 90 s each on 16 vCPUs (Intel Xeon).", "HSE06 band edges of PbTi₃O₇, at listed points and over the zone, in our DFT code (22 atoms): 24 s on 16 vCPUs (AMD EPYC).", "HSE06 band edges of PbTi₃O₇ over the zone, without and with spin–orbit coupling, each started from r²SCAN, in our DFT code (22 atoms): 172 s on 16 vCPUs (Intel Xeon).", "HSE06 band edges of Bi₂S₃, at listed points and over the zone, in our DFT code (20 atoms): 26 s on 16 vCPUs (AMD EPYC).", "HSE06 band edges of Bi₂S₃ over the zone, without and with spin–orbit coupling, each started from r²SCAN, in our DFT code (20 atoms): 191 s on 16 vCPUs (Intel Xeon)."]}